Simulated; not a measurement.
{"formula": "Ba2Pt5Ge4", "space_group": "Cmce", "property": "plasma frequency and Fermi velocity", "method": {"name": "r²SCAN", "program": "The DFT code and BoltzTraP2 26.3.1", "known_error": "In our tests on 28 metals, its plasma frequencies missed the measured ones by 13% in the median and were mostly too high, most of all in the magnets Fe and FeSn, at 1.7 and 2.6 times the measured."}, "notes": ["BoltzTraP2 interpolated the bands from 553 irreducible k-points. The sums over the Fermi surface are at 300 K, without spin–orbit coupling. The plasma frequency is Drude's, unscreened. All electrons are taken to have one mean free path λ, which isn't calculated. Correlations that make electrons heavier are left out."], "caution": "The crystal's structure or ground state is in some doubt; see the notes after the results.", "values": {"plasma_frequency_eV": 2.48, "rms_fermi_velocity_1e5_m_per_s": 3.59, "resistivity_times_mean_free_path_1e-16_ohm_m2": 30.9, "lowest_plasma_frequency_eV": 2.18, "highest_plasma_frequency_eV": 2.88, "resistivity_times_mean_free_path_along_best_axis_1e-16_ohm_m2": 23.2, "resistivity_times_mean_free_path_along_worst_axis_1e-16_ohm_m2": 39.3}, "structure": {"cell": {"a": 11.278, "b": 14.013, "c": 5.921}, "sites": [["Ba", "8f", 0, 0.1392, 0.4718], ["Pt", "4a", 0, 0, 0], ["Pt", "8e", 0.25, 0.0231, 0.25], ["Pt", "8e", 0.25, 0.2288, 0.25], ["Ge", "16g", 0.1669, 0.1237, 0.9456]], "relaxed_in": "r²SCAN", "starting_structure": "a guess, made by putting other elements into another crystal's structure, and relaxing or resizing it with learned potentials"}, "ground_state": {"method": "r²SCAN", "program": "dft", "energy_above_hull_meV_per_atom": 24, "magnetic_order": "none"}, "notes_on_the_results": {"notes": ["The plasma frequency is 2.88 eV along c, 2.32 along b and 2.18 along a, with a root mean square of 2.48. On their own k-mesh, these sums have 0.39 states per eV and atom at the Fermi level.", "The resistivity times λ is 23.2 × 10⁻¹⁶ Ω m² along c, 35.0 along b and 39.3 along a, with a harmonic mean of 30.9.", "The remaining notes are on the crystal's structure and ground state.", "Learned potentials relaxed some other structures of this formula and put them higher, and DFT didn't calculate them, so one may still be lower."]}, "run_times": {"this_property": ["r²SCAN single point with band energies, 7 runs (22 atoms, 120 k-points): from 36 s (bands at 36 k-points) to 2.4 min (bands at 553 k-points) on 16 vCPUs, summing to 9.5 min.", "BoltzTraP2, band interpolation and Boltzmann transport, 4 runs (22 atoms, 9 bands): from 2 s (88 irreducible k-points) to 5 s (553 irreducible k-points) on 4 vCPUs (AMD EPYC), summing to 13 s.", "Together these used 2.6 vCPU-hours."]}}